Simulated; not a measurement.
{"series": "Adsorption of H on α-Al₂O₃(1-102)", "what_changes": "how the surface is ended", "about": "These values are gathered from the members' own records, and the series may have further members that aren't given here. A pair of members is compared in the methods that have both. The methods disagree on it if two put it in opposite orders, each by more than any stated margin, and it's otherwise too close to tell if one is within that margin. Signs are counted likewise. A percentage is null where the mean size is within the margin. Agreement between methods doesn't show that they're right.", "quantities": [{"quantity": "adsorption energy, in eV", "methods_and_checks": ["Plane-wave PAW DFT, with one adsorbate in a periodic slab's cell. A learned potential proposed the poses, r²SCAN+rVV10 relaxed the best, and the other functionals took its lowest structure, which they relaxed again on metals and left as it was elsewhere, so another form may be lower in them. Each value is for the lowest structure found in which the adsorbate stays whole, counted from the clean slab and the free adsorbate, and is negative for binding. A member that reacted in every start, or in effect in its lowest structure, is missing. Reactions weren't searched for and no barrier was calculated, so a member with no remark on a lower product may be only metastable too. Members can also differ in their cell, as each one's coverage shows, and unlike surfaces in their slab's thickness and in how fully they're ended."], "members": [{"member": "bare α-Al₂O₃(1-102)", "note": "0.8 per nm²; H bonded to the surface's O at 0.99 Å; its class is unchecked against measurements", "r²SCAN+rVV10": -0.79, "rev-vdW-DF2": -0.93, "RPBE-D3": -0.81, "HSE06-D3": -0.69, "ωB97M-V": -0.53}, {"member": "fluorinated α-Al₂O₃(1-102), with 8.2 terminal F and 8.2 bridging F per nm²", "note": "0.8 per nm²; no bond to the surface; counted from a metastable form of the clean slab; its class is unchecked against measurements", "r²SCAN+rVV10": -0.07, "rev-vdW-DF2": -0.07, "RPBE-D3": -0.05, "HSE06-D3": -0.02, "ωB97M-V": 0.04}, {"member": "hydroxylated α-Al₂O₃(1-102), with 4.1 terminal OH and 4.1 bridging OH per nm²", "note": "0.8 per nm²; H bonded to the surface's O at 0.97 Å; counted from a metastable form of the clean slab; its class is unchecked against measurements", "r²SCAN+rVV10": -0.76, "rev-vdW-DF2": -0.84, "RPBE-D3": -0.7, "HSE06-D3": -0.67, "ωB97M-V": -0.45}], "agreement": {"margin": 0.05, "all methods": {"on_each_member's_sign": {"agree": 2, "disagree": 0, "too_close_to_tell": 1}, "on_each_pair's_order": {"agree": 2, "disagree": 0, "too_close_to_tell": 1}}, "rev-vdW-DF2 against r²SCAN+rVV10": {"on_each_member's_sign": {"agree": 3, "disagree": 0}, "on_each_pair's_order": {"agree": 2, "disagree": 0, "too_close_to_tell": 1}, "mean_difference": -0.0733, "mean_absolute_difference_as_percent_of_the_mean_size": 13.6, "mean_absolute_difference_in_changes_between_members_as_percent_of_their_mean_size": 19.4}, "RPBE-D3 against r²SCAN+rVV10": {"on_each_member's_sign": {"agree": 2, "disagree": 0, "too_close_to_tell": 1}, "on_each_pair's_order": {"agree": 2, "disagree": 0, "too_close_to_tell": 1}, "mean_difference": 0.02, "mean_absolute_difference_as_percent_of_the_mean_size": 6.2, "mean_absolute_difference_in_changes_between_members_as_percent_of_their_mean_size": 11.1}, "HSE06-D3 against r²SCAN+rVV10": {"on_each_member's_sign": {"agree": 2, "disagree": 0, "too_close_to_tell": 1}, "on_each_pair's_order": {"agree": 2, "disagree": 0, "too_close_to_tell": 1}, "mean_difference": 0.08, "mean_absolute_difference_as_percent_of_the_mean_size": 14.8, "mean_absolute_difference_in_changes_between_members_as_percent_of_their_mean_size": 6.9}, "ωB97M-V against r²SCAN+rVV10": {"on_each_member's_sign": {"agree": 2, "disagree": 0, "too_close_to_tell": 1}, "on_each_pair's_order": {"agree": 2, "disagree": 0, "too_close_to_tell": 1}, "mean_difference": 0.227, "mean_absolute_difference_as_percent_of_the_mean_size": 42.0, "mean_absolute_difference_in_changes_between_members_as_percent_of_their_mean_size": 27.8}}}]}